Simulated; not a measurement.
{"material": "I4₁/a BaMoO₄(001) on Pm-3m ScF₃(100)", "family": "junctions of semiconductors and insulators", "design": {"substrate": "ScF3", "film": "BaMoO4", "fit": 1}, "method": "One abrupt interface between two stoichiometric slabs in vacuum, at 0 K, with the film strained to the substrate. Indices are on the axes of each space group's standard setting. Each crystal was relaxed beforehand in r²SCAN+rVV10 in VASP. The learned potential PET-MAD ranked its faces and endings, and with D3 chose the arrangement, and but for magnetic metals and some other magnets set the film's thinning and inner displacements and each slab's far face, which DFT holds as they are. r²SCAN+rVV10 in our DFT code (PAW, 480 eV, dipole correction) relaxed up to 6 Å on each side of the interface, and the same atoms of each slab alone, for up to three pairs of endings. The values are those of the pair with the highest work of separation less the cost of its two cuts, which is the potential's less what the bare slabs gain in DFT. Band edges are those of the unstrained bulk crystals in HSE06, plus any spin–orbit shift from r²SCAN in VASP, lined up by the atoms' potentials in each slab's middle, and followed to the interface along any field there.", "check_against_measurements": {"summary": "The valence offsets were compared with published measurements on 103 pairs, whatever face was measured, and the conduction offsets on 40, many of them derived from measured gaps. They were 0.91 and 0.93 eV off (root mean square). Half of the valence offsets were within 0.38 eV, but 19 missed by over 1 eV, and the worst by 3.9 eV. Sorted afterwards, those with a face that is said to be made neutral by a partly filled plane, or with a warning of a field, did no better than predicting no change, and those with a gap of over 6 eV were about 1.2 eV off. The work and the dipole are unchecked. About a fifth of the library was added after this comparison: most of its magnets, ordered alloys and semimetals, every crystal of over 24 atoms, and those with Pr, Nd or a noble gas.", "properties": {"valence offset": {"bar": "missed, with a mean error in a change of 0.92 eV, against a bar of 0.35 and 1.76 for predicting no change", "least_change_taken_as_resolved": "0.95 eV"}, "conduction offset": {"bar": "missed, with a mean error in a change of 0.70 eV, against a bar of 0.35 and 1.42 for predicting no change", "least_change_taken_as_resolved": "0.95 eV"}}}, "known_limit": "Our DFT code often warns that a k-mesh, which is shifted off Γ, lacks the crystal's symmetry. For 107 bulk crystals with that warning, the HSE06 gaps were within 0.1 eV of VASP's. Its effect on the slabs is untested.", "warnings": ["Nothing tests how far the two crystals would react in time, or whether this interface could be grown. Other faces, endings or oxygen contents can give very different values."], "caution": "Some of these results are doubtful; see the notes after them.", "substrate": {"formula": "ScF3", "space_group": "Pm-3m", "lattice_lengths_A": [4.032, 4.032, 4.032], "face": "(100)", "cells_in_the_ending": 2, "outer_planes_before_relaxing": "F, Sc₂F₄ at 2.0 Å", "on_the_relaxed_bare_face": "each element's outermost atom lies at a depth of 0.0 Å for F and 1.8 Å for Sc", "hse06_gap_eV": 8.79, "r2scan_rvv10_gap_without_spin_orbit_coupling_eV": 6.98, "spin_orbit_coupling_included": false, "bare_ionisation_energy_eV": 11.94, "bare_electron_affinity_eV": 3.15}, "film": {"formula": "BaMoO4", "space_group": "I4_1/a", "lattice_lengths_A": [5.588, 5.588, 12.626], "face": "(001)", "cells_in_the_ending": 1, "outer_planes_before_relaxing": "O₂, BaMo at 1.0 Å, O₂ at 2.0 Å", "on_the_relaxed_bare_face": "each element's outermost atom lies at a depth of 0.0 Å for O, 0.9 Å for Ba and 1.0 Å for Mo", "note": "The lattice lengths are the unstrained crystal's, and the bare levels the strained film's.", "hse06_gap_eV": 5.52, "r2scan_rvv10_gap_without_spin_orbit_coupling_eV": 4.45, "spin_orbit_coupling_included": true, "bare_ionisation_energy_eV": 7.99, "bare_electron_affinity_eV": 2.47}, "fit": "1 cell of BaMoO₄(001) on 2 of ScF₃(100), with [010] along [011], in 32.5 Å² and 76 atoms; the film is strained by +2.0% and +2.0% in the plane and −2.7% along its normal", "values": {"valence_offset_eV": 2.36, "conduction_offset_eV": -0.91, "work_of_separation_J_per_m2": 1.05, "shortest_distance_across_A": 2.09, "interface_dipole_eV": -1.59, "alignment": "straddling (type I), with the lower conduction edge in BaMoO₄ and the higher valence edge in BaMoO₄"}, "standard_errors": {}, "definitions": {"valence_offset_eV": "The film's valence edge less the substrate's.", "conduction_offset_eV": "The film's conduction edge less the substrate's.", "work_of_separation_J_per_m2": "The energy to part the interface into two relaxed slabs, with the film still strained.", "shortest_distance_across_A": "The shortest distance between an atom of the substrate and one of the film.", "interface_dipole_eV": "How far joining raises the film's levels against the substrate's, from where a common vacuum level puts them."}, "search": ["the learned potential PET-MAD, with D3's dispersion, relaxed 32 placings, and has a work of separation of 1.05 J/m² for this one", "ScF₃(100) is made neutral by a partly filled outer plane, and ends, before relaxing and in 2 cells of its face, in F, Sc₂F₄ at 2.0 Å", "BaMoO₄ ends, before relaxing and in one cell of its face, in O₂, BaMo at 1.0 Å, O₂ at 2.0 Å"], "other_endings": [], "bonding": "shortest distance across 2.09 Å (O–Sc, the film's atom first); contacts within 1.17 times their covalent radii and 0.7 Å of both atoms' shortest: O–Sc 3.1 per nm² at 2.09 Å, Ba–F 3.1 per nm² at 2.55 Å", "structure": {"cell_A": [[4.032, 4.032, 0.0], [-4.032, 4.032, 0.0], [0.0, 0.0, 51.2]], "symbols": "F Sc F F Sc F F F F Sc F F Sc F F F F Sc F F Sc F F F F Sc F F Sc F F F F Sc F F Sc F F F O O Ba Mo O O O O Ba Mo O O O O Ba Mo O O O O Ba Mo O O O O Ba Mo O O O O Ba Mo O O", "substrate_atoms": 40, "positions_from_the_learned_potential_A": [[0.01, 0.03, 6.73], [-0.0, 8.06, 8.56], [1.97, 4.04, 8.64], [-0.02, 6.0, 8.64], [-0.0, 4.03, 8.86], [-1.97, 4.02, 8.66], [0.01, 2.06, 8.66], [4.03, 4.03, 10.75], [0.0, 4.04, 10.78], [0.0, 0.0, 12.78], [2.02, 4.03, 12.78], [-0.0, 6.05, 12.78], [0.0, 4.03, 12.78], [-2.02, 4.03, 12.78], [0.0, 2.02, 12.78], [0.0, 0.0, 14.79], [0.0, 4.03, 14.79], [0.0, 0.0, 16.81], [2.02, 4.03, 16.81], [-0.0, 6.05, 16.81], [0.0, 4.03, 16.81], [-2.02, 4.03, 16.81], [0.0, 2.02, 16.81], [0.0, 0.0, 18.82], [0.0, 4.03, 18.82], [0.0, 0.0, 20.84], [2.02, 4.03, 20.84], [-0.0, 6.05, 20.84], [0.0, 4.03, 20.84], [-2.02, 4.03, 20.84], [0.0, 2.02, 20.84], [0.06, 7.9, 22.87], [-0.07, 4.21, 22.83], [0.02, 0.05, 24.89], [2.04, 4.22, 24.79], [-0.24, 6.06, 25.17], [0.04, 4.01, 24.81], [-2.0, 3.98, 25.04], [0.14, 2.03, 24.46], [0.08, 3.54, 26.71], [-1.74, 2.87, 44.47], [-0.56, 7.46, 44.46], [0.87, 3.15, 43.54], [0.87, 7.18, 43.48], [-2.82, 4.65, 42.56], [0.54, 5.67, 42.56], [2.51, 3.72, 41.45], [-0.76, 2.57, 41.45], [-1.14, 5.17, 40.47], [2.89, 5.16, 40.47], [1.46, 5.53, 39.49], [0.29, 0.76, 39.49], [2.31, 2.78, 38.39], [-0.56, 3.52, 38.39], [0.87, 7.18, 37.4], [0.87, 3.15, 37.4], [1.24, 4.58, 36.41], [0.51, 1.71, 36.41], [-1.51, 3.73, 35.32], [-0.77, 6.59, 35.32], [2.89, 5.16, 34.33], [-1.14, 5.16, 34.33], [1.46, 1.5, 33.34], [0.29, 4.79, 33.34], [-1.73, 2.78, 32.24], [3.47, 3.52, 32.24], [0.88, 3.15, 31.25], [0.87, 7.16, 31.26], [-2.75, 4.51, 30.23], [0.43, 5.74, 30.29], [2.37, 3.75, 29.06], [-0.59, 2.46, 29.19], [-1.26, 5.21, 28.08], [2.79, 5.22, 28.15], [1.37, 5.9, 27.44], [-0.05, 0.61, 26.9]], "relaxed_positions_A": [[0.01, 0.03, 6.73], [-0.0, 8.06, 8.56], [1.97, 4.04, 8.64], [-0.02, 6.0, 8.64], [-0.0, 4.03, 8.86], [-1.97, 4.02, 8.66], [0.01, 2.06, 8.66], [4.03, 4.03, 10.75], [0.0, 4.04, 10.78], [0.0, 0.0, 12.78], [2.02, 4.03, 12.78], [0.0, 6.05, 12.78], [0.0, 4.03, 12.78], [-2.02, 4.03, 12.78], [0.0, 2.02, 12.78], [0.0, 0.0, 14.79], [0.0, 4.03, 14.79], [0.0, 0.0, 16.81], [2.02, 4.03, 16.81], [0.0, 6.05, 16.81], [0.0, 4.03, 16.81], [-2.02, 4.03, 16.81], [0.0, 2.02, 16.81], [0.0, 0.0, 18.82], [0.0, 4.03, 18.82], [0.0, 0.0, 20.84], [2.02, 4.03, 20.84], [0.0, 6.05, 20.84], [0.0, 4.03, 20.84], [-2.02, 4.03, 20.84], [0.0, 2.02, 20.84], [0.05, 7.91, 22.87], [-0.05, 4.2, 22.83], [0.03, 0.05, 24.89], [2.05, 4.23, 24.81], [-0.24, 6.06, 25.15], [0.05, 4.01, 24.81], [-1.99, 3.96, 25.01], [0.18, 2.03, 24.46], [0.07, 3.52, 26.7], [-1.76, 2.88, 44.44], [-0.57, 7.46, 44.43], [0.85, 3.15, 43.5], [0.85, 7.18, 43.45], [-2.83, 4.66, 42.52], [0.52, 5.68, 42.52], [2.49, 3.73, 41.41], [-0.78, 2.57, 41.41], [-1.16, 5.17, 40.44], [2.87, 5.17, 40.44], [1.44, 5.54, 39.45], [0.27, 0.77, 39.45], [2.29, 2.78, 38.35], [-0.57, 3.52, 38.35], [0.86, 7.18, 37.37], [0.86, 3.15, 37.37], [1.23, 4.58, 36.38], [0.49, 1.72, 36.38], [-1.53, 3.73, 35.28], [-0.79, 6.6, 35.28], [2.87, 5.17, 34.29], [-1.16, 5.17, 34.3], [1.44, 1.51, 33.31], [0.27, 4.8, 33.31], [-1.74, 2.78, 32.21], [3.46, 3.52, 32.21], [0.87, 3.15, 31.23], [0.85, 7.16, 31.22], [-2.78, 4.52, 30.2], [0.42, 5.75, 30.25], [2.36, 3.76, 29.04], [-0.62, 2.48, 29.17], [-1.26, 5.22, 28.07], [2.79, 5.23, 28.13], [1.38, 5.88, 27.38], [-0.02, 0.61, 26.9]], "largest_force_eV_per_A": 0.075}, "notes_on_the_results": {"warnings": ["ScF₃'s bare levels, and so the dipole, are those of its partly filled plane, and may be far from a real surface's. So may the line-up, where the crystals hardly bond."]}, "run_times": ["structure search with the learned potential PET-MAD and D3 (76 atoms): 195 s on 16 vCPUs (AMD EPYC).", "r²SCAN+rVV10 potentials and edges of a bulk crystal in our DFT code, 2 runs (4 to 12 atoms): 6 s each on 16 vCPUs (AMD EPYC).", "HSE06 band edges of a bulk crystal in our DFT code, 2 runs (4 to 12 atoms): 5 to 9 s each on 16 vCPUs (AMD EPYC).", "r²SCAN+rVV10 relaxation of a slab in our DFT code, 3 runs (36 to 76 atoms): 41 to 161 s each on 16 vCPUs (Intel Xeon).", "r²SCAN+rVV10 single point of a slab in our DFT code, 3 runs (36 to 76 atoms): 29 to 200 s each on 16 vCPUs (Intel Xeon)."]}